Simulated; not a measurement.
{"material": "I4/mmm Gd₂BiO₂(101) on Ama2 Sr₂SnS₄(010)", "family": "metals on semiconductors and insulators", "design": {"substrate": "Sr2SnS4", "film": "Gd2BiO2", "fit": 1}, "method": "One abrupt interface between two stoichiometric slabs in vacuum, at 0 K, with the film strained to the substrate. Indices are on the axes of each space group's standard setting. Each crystal was relaxed beforehand in r²SCAN+rVV10 in VASP. The learned potential PET-MAD ranked its faces and endings, and with D3 chose the arrangement, and but for magnetic metals and some other magnets set the film's thinning and inner displacements and each slab's far face, which DFT holds as they are. r²SCAN+rVV10 in our DFT code (PAW, 480 eV, dipole correction) relaxed up to 6 Å on each side of the interface, and the same atoms of each slab alone, for up to three pairs of endings. The values are those of the pair with the highest work of separation less the cost of its two cuts, which is the potential's less what the bare slabs gain in DFT. Band edges are those of the unstrained bulk crystals in HSE06, plus any spin–orbit shift from r²SCAN in VASP, lined up by the atoms' potentials in each slab's middle, and followed to the interface along any field there.", "check_against_measurements": {"summary": "The barriers were compared with published measurements on 249 pairs, whatever face was measured and with a pair's two barriers related by its measured gap, and were 0.45 eV off for electrons and 0.53 for holes (root mean square), with the largest misses on wide gaps. Their differences between two substrates under one metal beat predicting none, though for electrons only narrowly without the gaps of over 5 eV, but those between two metals on one substrate didn't: they were 0.44 eV off against 0.38, though 70% of those measured at 0.2 eV or more had the right sign. The works were compared with those of 62 pairs, mostly from liquid drops on ceramics or glass and then raised by 28% (the median by which the solid metals' calculated surface energies exceed their liquids' measured surface tensions), and were 0.76 J/m² too high on average, most of all on nitrides, SiC and diamond, and their differences were worse than predicting none (1.04 against 0.54 J/m²). The dipole is unchecked. Where two metals' barriers were calculated to differ by 0.65 eV or more, the measured difference was typically a third of that, so a ranking of metals is the calculation's, and may not hold in real contacts. The 25 electron barriers that were calculated at 0.6 eV or less, with 1.5 eV or more for holes, were 0.5 eV too low on average. About a fifth of the library was added after this comparison: most of its magnets, ordered alloys and semimetals, every crystal of over 24 atoms, and those with Pr, Nd or a noble gas. Eleven electron barriers with those metals, seven of them Cr's, were then 0.77 eV off, or 0.43 without Cr on BN, which was 2.2 eV too low. Three more were stopped unfinished.", "properties": {"electron barrier": {"bar": "missed, with an error in a change of substrate of 0.63 eV, against a bar of 0.40 and 1.31 for predicting no change", "least_change_taken_as_resolved": "0.65 eV"}, "hole barrier": {"bar": "missed, with an error in a change of substrate of 0.80 eV, against a bar of 0.40 and 1.71 for predicting no change", "least_change_taken_as_resolved": "0.8 eV"}}, "failed": {"a barrier's change between two metals on one substrate": "an error of 0.44 eV, against a bar of 0.40 and 0.38 for predicting no change", "work of separation": "an error in a change of 1.04 J/m², against a bar of 0.45 and 0.54 for predicting no change"}}, "known_limit": "Against measurements of liquid metals on crystals with a gap, this method's works of separation did worse than predicting no change. They are those of ideal, clean faces, and can be many times the measured ones, above all on diamond, SiC and nitrides. Where our DFT code holds a lanthanide's 4f shell in the core, it uses pslibrary's PAW files with an added f projector. That projector was set by agreement with VASP, so a repeat in VASP isn't wholly independent.", "warnings": ["The 4f electrons of Gd are held in the core, as for a trivalent atom, by pslibrary's PAW files with an added f projector that was set by agreement with VASP.", "Nothing tests how far the two crystals would react in time, or whether this interface could be grown. Other faces, endings or oxygen contents can give very different values."], "caution": "Some of these results are doubtful; see the notes after them.", "substrate": {"formula": "Sr2SnS4", "space_group": "Ama2", "lattice_lengths_A": [9.994, 10.327, 7.275], "face": "(010)", "cells_in_the_ending": 1, "outer_planes_before_relaxing": "Sr, S₂ at 0.7 Å, Sr at 2.0 Å, SnS₂ at 2.3 Å (the cut goes through a plane of Sr₂, and leaves it partly filled, with Sr)", "on_the_relaxed_bare_face": "each element's outermost atom lies at a depth of 0.0 Å for Sr, 0.1 Å for S and 1.7 Å for Sn", "hse06_gap_eV": 3.59, "r2scan_rvv10_gap_without_spin_orbit_coupling_eV": 3.03, "spin_orbit_coupling_included": true, "bare_ionisation_energy_eV": 5.41, "bare_electron_affinity_eV": 1.83}, "film": {"formula": "Gd2BiO2", "space_group": "I4/mmm", "lattice_lengths_A": [3.882, 3.882, 13.511], "face": "(101)", "cells_in_the_ending": 1, "outer_planes_before_relaxing": "O, Gd at 0.3 Å, Gd at 1.6 Å, O at 1.9 Å", "on_the_relaxed_bare_face": "each element's outermost atom lies at a depth of 0.0 Å for O, 0.4 Å for Gd and 2.2 Å for Bi", "note": "The lattice lengths are the unstrained crystal's, and the bare levels the strained film's.", "bare_work_function_eV": 2.46}, "fit": "5 cells of Gd₂BiO₂(101) on 2 of Sr₂SnS₄(010), with [15-1] along [101], in 145.4 Å² and 212 atoms; the film is strained by +3.5% and +3.0% in the plane and −2.1% along its normal", "values": {"electron_barrier_eV": 1.09, "hole_barrier_eV": 2.5, "work_of_separation_J_per_m2": 0.93, "shortest_distance_across_A": 2.26, "interface_dipole_eV": -0.46}, "standard_errors": {}, "definitions": {"electron_barrier_eV": "The substrate's conduction edge less the Fermi level.", "hole_barrier_eV": "The Fermi level less the substrate's valence edge.", "work_of_separation_J_per_m2": "The energy to part the interface into two relaxed slabs, with the film still strained.", "shortest_distance_across_A": "The shortest distance between an atom of the substrate and one of the film.", "interface_dipole_eV": "How far joining raises the film's levels against the substrate's, from where a common vacuum level puts them."}, "search": ["the learned potential PET-MAD, with D3's dispersion, relaxed 96 placings of 3 pairs of endings, and has a work of separation of 0.91 J/m² for this one", "Sr₂SnS₄ ends, before relaxing and in one cell of its face, in Sr, S₂ at 0.7 Å, Sr at 2.0 Å, SnS₂ at 2.3 Å (the cut goes through a plane of Sr₂, and leaves it partly filled, with Sr)", "Gd₂BiO₂ ends, before relaxing and in one cell of its face, in O, Gd at 0.3 Å, Gd at 1.6 Å, O at 1.9 Å", "the potential has no spin, and was given Y in place of Gd"], "other_endings": ["in the same DFT with Gd₂BiO₂ ending in Gd, O at 0.3 Å, Bi at 1.2 Å, O at 2.2 Å, which ranks 0.23 J/m² behind: electron barrier 0.92 eV, hole barrier 2.67 eV, dipole +0.00 eV and work of separation 0.80 J/m², with a bare work function of 2.75 eV for Gd₂BiO₂ and O–Sr nearest across (its joined cell's furthest atom, of Sr, moved 1.25 Å; less sure, for a rearranged joined cell)", "in the same DFT with Gd₂BiO₂ ending in Bi, O at 0.9 Å, Gd at 1.2 Å, Gd at 2.5 Å, which ranks 0.32 J/m² behind: electron barrier 1.68 eV, hole barrier 1.90 eV, dipole +0.57 eV and work of separation 0.61 J/m², with a bare work function of 4.08 eV for Gd₂BiO₂ and O–Sr nearest across (its joined cell's furthest atom, of Gd, moved 0.87 Å)"], "bonding": "shortest distance across 2.26 Å (O–Sn, the film's atom first); contacts within 1.17 times their covalent radii and 0.7 Å of both atoms' shortest: O–Sn 0.7 per nm² at 2.26 Å, O–Sr 2.1 per nm² at 2.53–2.63 Å, Gd–S 7.6 per nm² at 2.81–3.20 Å, Gd–Sr 1.4 per nm² at 3.28–4.18 Å, Bi–Sr 0.7 per nm² at 3.53 Å", "structure": {"cell_A": [[7.275, 9.994, 0.0], [-7.275, 9.994, 0.0], [0.0, 0.0, 48.0]], "symbols": "Sr S S Sr Sn S S S S Sn Sr S S Sr Sr S S Sr Sn S S S S Sn Sr S S Sr Sr S S Sr Sn S S S S Sn Sr S S Sr Sr S S Sr Sn S S S S Sn Sr S S Sr Sr S S Sr Sn S S S S Sn Sr S S Sr Sr S S Sr Sn S S S S Sn Sr S S Sr Sr S S Sr Sn S S S S Sn Sr S S Sr Sr S S Sr Sn S S S S Sn Sr S S Sr Bi O Gd Gd O Bi O Gd Gd O Bi O Gd Gd O Bi O Gd Gd O Bi O Gd Gd O Bi O Gd Gd O Bi O Gd Gd O Bi O Gd Gd O Bi O Gd Gd O Bi O Gd Gd O Bi O Gd Gd O Bi O Gd Gd O Bi O Gd Gd O Bi O Gd Gd O Bi O Gd Gd O Bi O Gd Gd O Bi O Gd Gd O Bi O Gd Gd O Bi O Gd Gd O Bi O Gd Gd O", "substrate_atoms": 112, "positions_from_the_learned_potential_A": [[0.21, 10.1, 7.31], [-1.4, 12.49, 7.43], [1.17, 7.4, 7.36], [3.7, 7.24, 8.84], [-3.17, 12.5, 9.0], [-4.82, 10.71, 9.03], [2.7, 4.45, 9.06], [5.86, 9.2, 9.47], [-1.3, 15.46, 9.77], [0.11, 7.33, 9.53], [0.35, 2.99, 9.95], [-2.18, 12.35, 11.21], [1.84, 7.45, 11.21], [-3.7, 9.96, 11.87], [-3.49, 14.91, 11.96], [-5.37, 12.49, 12.52], [4.98, 7.5, 12.61], [0.28, 7.5, 13.86], [0.2, 2.5, 14.2], [-1.2, 10.54, 14.23], [-1.2, 14.44, 14.23], [2.44, 9.45, 14.72], [2.44, 5.55, 14.72], [3.83, 7.5, 14.75], [-3.35, 12.49, 15.09], [1.34, 2.5, 16.33], [-1.73, 17.49, 16.42], [-0.0, 9.99, 17.05], [-0.0, 14.99, 17.05], [-1.73, 12.49, 17.69], [1.34, 7.5, 17.77], [3.92, 7.5, 19.02], [-3.44, 12.49, 19.36], [-4.84, 10.54, 19.39], [2.44, 4.45, 19.39], [6.07, 9.45, 19.88], [-1.2, 15.54, 19.88], [0.2, 7.5, 19.91], [0.28, 2.5, 20.25], [-2.29, 12.49, 21.5], [1.9, 7.5, 21.58], [-3.6, 9.96, 22.11], [3.62, 5.02, 22.11], [1.72, 2.56, 22.86], [4.96, 7.32, 23.3], [0.28, 8.41, 23.83], [-0.04, 2.37, 24.51], [-1.47, 10.63, 24.21], [-1.15, 14.42, 24.25], [2.57, 9.02, 25.52], [2.57, 5.26, 25.26], [4.12, 7.14, 25.63], [-3.48, 12.58, 25.1], [0.75, 2.57, 26.88], [-1.01, 17.57, 26.81], [0.19, 14.96, 26.66], [-7.07, 10.1, 7.31], [-1.4, 2.49, 7.43], [1.17, 17.39, 7.36], [-3.58, 7.24, 8.84], [4.1, 12.5, 9.0], [2.45, 10.71, 9.03], [2.7, 14.44, 9.06], [-1.41, 9.2, 9.47], [-1.3, 5.47, 9.77], [0.11, 17.33, 9.53], [0.35, 12.99, 9.95], [5.09, 12.35, 11.21], [1.84, 17.45, 11.21], [3.58, 9.96, 11.87], [-3.49, 4.91, 11.96], [1.9, 12.49, 12.52], [-2.29, 7.5, 12.61], [0.28, 17.49, 13.86], [0.2, 12.49, 14.2], [6.07, 10.54, 14.23], [-1.2, 4.45, 14.23], [-4.84, 9.45, 14.72], [2.44, 15.54, 14.72], [-3.44, 7.5, 14.75], [3.92, 12.49, 15.09], [1.34, 12.49, 16.33], [-1.73, 7.5, 16.42], [7.27, 9.99, 17.05], [-0.0, 5.0, 17.05], [-1.73, 2.5, 17.69], [1.34, 17.49, 17.77], [-3.35, 7.5, 19.02], [3.83, 12.49, 19.36], [2.44, 10.54, 19.39], [2.44, 14.44, 19.39], [-1.2, 9.45, 19.88], [-1.2, 5.55, 19.88], [0.2, 17.49, 19.91], [0.28, 12.49, 20.25], [4.98, 12.49, 21.5], [-5.37, 7.5, 21.58], [3.95, 9.85, 22.06], [-3.57, 4.99, 22.27], [2.02, 12.25, 22.98], [-2.38, 7.49, 23.34], [0.41, 17.99, 24.16], [0.08, 12.38, 24.35], [5.98, 10.35, 24.32], [-1.83, 4.02, 24.64], [-4.72, 9.92, 25.22], [2.48, 16.24, 25.62], [-3.14, 8.11, 25.64], [3.72, 11.71, 25.58], [0.74, 12.15, 26.72], [-0.88, 8.08, 26.69], [-0.15, 5.36, 26.43], [4.23, 10.68, 40.69], [0.66, 10.67, 40.56], [1.57, 8.67, 40.26], [-0.93, 18.67, 39.1], [0.06, 0.68, 38.71], [3.32, 10.68, 37.72], [-0.51, 18.67, 36.89], [0.52, 8.67, 36.55], [5.09, 8.71, 35.44], [6.13, 10.66, 35.11], [2.24, 10.65, 34.2], [5.63, 8.65, 33.28], [6.67, 10.6, 32.94], [3.88, 8.65, 31.92], [4.9, 10.61, 31.57], [0.88, 10.4, 30.49], [4.3, 8.71, 29.66], [5.36, 10.67, 29.43], [2.64, 8.88, 28.28], [3.67, 10.87, 27.93], [4.23, 6.68, 40.69], [0.66, 6.68, 40.56], [1.57, 4.68, 40.26], [-0.93, 14.67, 39.1], [0.06, 16.67, 38.71], [3.32, 6.68, 37.72], [-0.51, 14.67, 36.89], [0.52, 4.68, 36.55], [-2.19, 14.71, 35.44], [-1.15, 16.66, 35.11], [2.24, 6.65, 34.2], [-1.64, 14.64, 33.28], [-0.61, 16.59, 32.94], [-3.34, 14.63, 31.81], [-2.39, 16.65, 31.48], [0.85, 6.01, 30.12], [-2.84, 14.62, 29.53], [-2.02, 16.73, 29.31], [2.85, 4.54, 28.08], [3.51, 6.75, 27.78], [-3.04, 12.68, 40.69], [0.66, 2.68, 40.56], [-5.71, 10.67, 40.26], [-0.93, 10.67, 39.1], [0.06, 12.67, 38.71], [-3.96, 12.68, 37.72], [-0.51, 10.67, 36.89], [-6.75, 10.67, 36.55], [-2.19, 10.71, 35.44], [-1.15, 12.66, 35.11], [-5.03, 12.65, 34.2], [-1.64, 10.64, 33.28], [-0.61, 12.6, 32.94], [-3.34, 10.62, 31.8], [-2.32, 12.62, 31.43], [1.02, 2.57, 30.4], [-2.85, 10.61, 29.52], [-1.82, 12.58, 29.31], [-4.53, 10.65, 28.05], [-3.33, 12.6, 27.6], [-3.04, 8.68, 40.69], [0.66, 18.67, 40.56], [1.57, 16.67, 40.26], [-0.93, 6.68, 39.1], [0.06, 8.68, 38.71], [-3.96, 8.68, 37.72], [-0.51, 6.67, 36.89], [0.52, 16.67, 36.55], [-2.19, 6.71, 35.44], [-1.15, 8.66, 35.11], [-5.03, 8.65, 34.2], [-1.64, 6.65, 33.28], [-0.61, 8.6, 32.94], [-3.4, 6.69, 31.96], [-2.33, 8.64, 31.48], [-6.31, 9.17, 30.32], [-2.9, 6.64, 29.74], [-1.89, 8.6, 29.3], [-4.55, 6.55, 28.4], [-3.67, 8.54, 27.78], [-3.04, 4.68, 40.69], [0.66, 14.67, 40.56], [1.57, 12.67, 40.26], [-0.93, 2.68, 39.1], [0.06, 4.68, 38.71], [3.32, 14.68, 37.72], [-0.51, 2.68, 36.89], [0.52, 12.67, 36.55], [5.09, 12.71, 35.44], [-1.15, 4.66, 35.11], [2.24, 14.65, 34.2], [-1.64, 2.65, 33.28], [-0.61, 4.6, 32.94], [3.87, 12.58, 32.06], [-2.47, 4.64, 31.64], [0.69, 14.92, 30.24], [4.36, 12.6, 29.91], [-2.02, 4.58, 29.57], [2.54, 12.67, 28.74], [3.57, 14.51, 28.12]], "relaxed_positions_A": [[0.21, 10.1, 7.31], [-1.4, 12.49, 7.43], [1.17, 7.4, 7.36], [3.7, 7.24, 8.84], [-3.17, 12.5, 9.0], [-4.82, 10.71, 9.03], [2.7, 4.45, 9.06], [5.86, 9.2, 9.47], [-1.3, 15.46, 9.77], [0.11, 7.33, 9.53], [0.35, 2.99, 9.95], [-2.18, 12.35, 11.21], [1.84, 7.45, 11.21], [-3.7, 9.96, 11.87], [-3.49, 14.91, 11.96], [-5.37, 12.49, 12.52], [4.98, 7.5, 12.61], [0.28, 7.5, 13.86], [0.2, 2.5, 14.2], [-1.2, 10.54, 14.23], [-1.2, 14.44, 14.23], [2.44, 9.45, 14.72], [2.44, 5.55, 14.72], [3.83, 7.5, 14.75], [-3.35, 12.49, 15.09], [1.34, 2.5, 16.33], [-1.73, 17.49, 16.42], [-0.0, 9.99, 17.05], [-0.0, 14.99, 17.05], [-1.73, 12.49, 17.69], [1.34, 7.5, 17.77], [3.92, 7.5, 19.02], [-3.44, 12.49, 19.36], [-4.84, 10.54, 19.39], [2.44, 4.45, 19.39], [6.07, 9.45, 19.88], [-1.2, 15.54, 19.88], [0.2, 7.5, 19.91], [0.28, 2.5, 20.25], [-2.29, 12.49, 21.5], [1.9, 7.5, 21.58], [-3.69, 10.06, 22.21], [3.52, 4.93, 22.21], [1.8, 2.52, 22.76], [4.78, 7.25, 23.42], [0.22, 8.06, 24.07], [0.19, 2.3, 24.68], [-1.44, 10.55, 24.36], [-1.24, 14.35, 24.37], [2.47, 9.04, 25.65], [2.29, 5.22, 25.55], [3.93, 7.09, 25.78], [-3.57, 12.6, 25.33], [0.25, 2.78, 28.45], [-1.16, 17.58, 26.86], [0.15, 15.02, 26.76], [-7.07, 10.1, 7.31], [-1.4, 2.49, 7.43], [1.17, 17.39, 7.36], [-3.58, 7.24, 8.84], [4.1, 12.5, 9.0], [2.45, 10.71, 9.03], [2.7, 14.44, 9.06], [-1.41, 9.2, 9.47], [-1.3, 5.47, 9.77], [0.11, 17.33, 9.53], [0.35, 12.99, 9.95], [5.09, 12.35, 11.21], [1.84, 17.45, 11.21], [3.58, 9.96, 11.87], [-3.49, 4.91, 11.96], [1.9, 12.49, 12.52], [-2.29, 7.5, 12.61], [0.28, 17.49, 13.86], [0.2, 12.49, 14.2], [6.07, 10.54, 14.23], [-1.2, 4.45, 14.23], [-4.84, 9.45, 14.72], [2.44, 15.54, 14.72], [-3.44, 7.5, 14.75], [3.92, 12.49, 15.09], [1.34, 12.49, 16.33], [-1.73, 7.5, 16.42], [7.27, 9.99, 17.05], [-0.0, 5.0, 17.05], [-1.73, 2.5, 17.69], [1.34, 17.49, 17.77], [-3.35, 7.5, 19.02], [3.83, 12.49, 19.36], [2.44, 10.54, 19.39], [2.44, 14.44, 19.39], [-1.2, 9.45, 19.88], [-1.2, 5.55, 19.88], [0.2, 17.49, 19.91], [0.28, 12.49, 20.25], [4.98, 12.49, 21.5], [-5.37, 7.5, 21.58], [3.92, 9.84, 22.1], [-3.63, 4.96, 22.35], [1.94, 12.26, 22.91], [-2.52, 7.57, 23.35], [0.3, 17.93, 24.23], [0.09, 12.35, 24.41], [6.07, 10.34, 24.11], [-1.85, 3.85, 24.38], [-4.86, 9.97, 25.48], [2.49, 16.26, 25.72], [-3.17, 8.21, 25.69], [3.87, 11.59, 25.51], [1.04, 12.28, 26.65], [-1.01, 7.77, 26.84], [-0.88, 4.91, 26.64], [4.34, 10.77, 40.97], [0.76, 10.77, 40.84], [1.67, 8.77, 40.54], [-0.83, 18.76, 39.38], [0.16, 0.77, 38.99], [3.42, 10.77, 38.01], [-0.4, 18.76, 37.18], [0.62, 8.77, 36.84], [5.19, 8.8, 35.73], [6.23, 10.75, 35.39], [2.35, 10.75, 34.48], [5.73, 8.74, 33.56], [6.77, 10.69, 33.23], [3.99, 8.74, 32.14], [5.07, 10.7, 31.75], [0.91, 11.08, 30.5], [4.33, 8.85, 29.84], [5.54, 10.77, 29.55], [2.64, 8.99, 28.45], [3.89, 10.96, 28.0], [4.34, 6.78, 40.97], [0.76, 6.77, 40.84], [1.67, 4.77, 40.54], [-0.83, 14.77, 39.38], [0.16, 16.77, 38.99], [3.42, 6.78, 38.01], [-0.4, 14.76, 37.18], [0.62, 4.77, 36.84], [-2.08, 14.8, 35.73], [-1.04, 16.75, 35.39], [2.35, 6.75, 34.48], [-1.54, 14.74, 33.56], [-0.5, 16.69, 33.23], [-3.28, 14.76, 32.09], [-2.29, 16.75, 31.72], [0.95, 6.82, 30.46], [-2.95, 14.74, 29.77], [-2.05, 16.82, 29.47], [2.57, 4.71, 28.43], [3.43, 6.83, 27.97], [-2.94, 12.77, 40.97], [0.76, 2.77, 40.84], [-5.6, 10.77, 40.54], [-0.83, 10.77, 39.38], [0.16, 12.77, 38.99], [-3.85, 12.77, 38.01], [-0.4, 10.77, 37.18], [-6.65, 10.77, 36.84], [-2.08, 10.8, 35.73], [-1.04, 12.75, 35.39], [-4.93, 12.74, 34.48], [-1.54, 10.74, 33.56], [-0.5, 12.69, 33.23], [-3.25, 10.71, 32.11], [-2.24, 12.74, 31.7], [1.37, 2.68, 31.34], [-2.91, 10.7, 29.81], [-1.96, 12.7, 29.52], [-4.63, 10.64, 28.41], [-3.61, 12.66, 27.86], [-2.94, 8.77, 40.97], [0.76, 18.76, 40.84], [1.67, 16.76, 40.54], [-0.83, 6.77, 39.38], [0.16, 8.77, 38.99], [-3.85, 8.77, 38.01], [-0.4, 6.77, 37.18], [0.62, 16.76, 36.84], [-2.08, 6.81, 35.73], [-1.04, 8.75, 35.39], [-4.93, 8.75, 34.48], [-1.54, 6.74, 33.56], [-0.5, 8.69, 33.23], [-3.28, 6.77, 32.16], [-2.22, 8.75, 31.72], [-6.34, 8.39, 30.41], [-2.68, 6.71, 29.96], [-1.76, 8.72, 29.51], [-4.25, 6.61, 28.47], [-3.58, 8.68, 28.01], [-2.94, 4.78, 40.97], [0.76, 14.77, 40.84], [1.67, 12.77, 40.54], [-0.83, 2.77, 39.38], [0.16, 4.77, 38.99], [3.42, 14.77, 38.01], [-0.4, 2.77, 37.18], [0.62, 12.77, 36.84], [5.19, 12.8, 35.73], [-1.04, 4.76, 35.39], [2.35, 14.74, 34.48], [-1.54, 2.74, 33.56], [-0.5, 4.7, 33.23], [3.97, 12.67, 32.24], [-2.31, 4.73, 31.87], [0.79, 14.85, 30.23], [4.57, 12.72, 30.08], [-1.58, 4.68, 29.84], [2.94, 12.85, 28.65], [4.23, 14.65, 28.11]], "largest_force_eV_per_A": 0.036}, "notes_on_the_results": {"warnings": ["Sr₂SnS₄'s bare levels, and so the dipole, are those of its partly filled plane, and may be far from a real surface's. So may the line-up, where the crystals hardly bond.", "The joined cell has rearranged, moving an atom of S in Sr₂SnS₄ by 2.1 Å, and another search could end elsewhere.", "The crystals have begun to react or mix, and the values include that. These atoms have lost at least half of their shortest bonds to their own crystal, and are bonded to the other: 1 S of Sr₂SnS₄ (from Sn to Gd)."]}, "run_times": ["structure search with the learned potential PET-MAD and D3 (212 atoms): 800 s on 16 vCPUs (AMD EPYC).", "r²SCAN+rVV10 potentials and edges of a bulk crystal in our DFT code (14 atoms): 10 s on 16 vCPUs (AMD EPYC).", "HSE06 band edges of a bulk crystal in our DFT code (14 atoms): 14 s on 16 vCPUs (AMD EPYC).", "r²SCAN+rVV10 relaxation of a slab in our DFT code, 7 runs (212 atoms): 2,838 to 4,335 s each on 60 vCPUs (AMD EPYC, Intel Xeon).", "r²SCAN+rVV10 single point of a slab in our DFT code, 3 runs (212 atoms): 4,894 to 6,164 s each on 60 vCPUs (Intel Xeon).", "r²SCAN+rVV10 relaxation of a slab in our DFT code (112 atoms): 352 s on 16 vCPUs (Intel Xeon).", "r²SCAN+rVV10 single point of a slab in our DFT code (112 atoms): 493 s on 16 vCPUs (Intel Xeon).", "r²SCAN+rVV10 relaxation of a slab in our DFT code, 3 runs (100 atoms): 1,032 to 2,491 s each on 16 vCPUs (Intel Xeon).", "r²SCAN+rVV10 single point of a slab in our DFT code, 3 runs (100 atoms): 1,642 to 3,174 s each on 16 vCPUs (Intel Xeon)."]}